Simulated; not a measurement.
{"formula": "FrAgCl2", "space_group": "Cmcm", "property": "orbital make-up of the electronic states", "method": {"name": "r²SCAN+rVV10, with Löwdin's projections of the states", "program": "our DFT code", "known_error": "In our tests on 61 crystals, our DFT code and VASP agreed within 0.05 eV on a centre and 1 point on a share nine times in ten, but another choice of orbitals often changes a share by 10 to 60% of itself, and typically moves a centre by 0.1 eV, or by 0.3 for an early metal's d and 0.7 for a metal's p."}, "notes": ["Our DFT code projects the states on free atoms' orbitals, made orthogonal by Löwdin's method, and our own script averages over energy, so counts and shares are approximate.", "A shell's centre is the mean energy of the middle 80% of its filled states, over all its element's atoms, and its marks are the means around their 10% and 90% points. Its count includes its share of the bonds, so a formally empty shell has one too.", "Energies are from the valence-band top, and states are counted down to −12 eV, or −17 for Cl 3p. A shell may have gaps between its marks, so its centre is a mean and needn't be a level. Weight in a distant band can pull a mark far out, and the centre too.", "The shares of the highest filled and the lowest empty state are means over any states that are degenerate with them. Those within 0.3 eV can differ, since a flatter band nearby can outweigh that state.", "The values leave out spin–orbit coupling.", "The remaining notes are on the crystal's structure and ground state.", "Nearly all the compounds of Fr from which the hull is built are copies of like elements' compounds, so a missing competing phase is likelier than usual.", "r²SCAN+rVV10 puts Cu's and Ag's filled d levels too high, so such a compound's gap is typically 1 to 2 eV too narrow, and can close."], "caution": "Some of these results are doubtful; see the notes after them.", "structure": {"cell": {"a": 4.508, "b": 19.04, "c": 5.575}, "sites": [["Fr", "4c", 0, 0.0878, 0.25], ["Ag", "4c", 0, 0.3007, 0.25], ["Cl", "4c", 0, 0.4327, 0.25], ["Cl", "4c", 0, 0.7315, 0.25]], "relaxed_in": "r²SCAN+rVV10", "starting_structure": "a guess, made by putting other elements into another crystal's structure, with its cell estimated from like compounds, by learned potentials and a fit to DFT's volumes"}, "values": {"filled_shells": {"Ag 4d": {"electrons_per_atom": 9.9, "centre_eV": -1.96, "lower_mark_eV": -3.6, "upper_mark_eV": -0.6}, "Cl 3p": {"electrons_per_atom": 5.7, "centre_eV": -2.44, "lower_mark_eV": -4.0, "upper_mark_eV": -0.7}}, "shares_within_0.3_eV_of_the_valence_band_top_percent": {"Cl 3p": 51, "Ag 4d": 47, "the rest": 1}, "shares_within_0.3_eV_of_the_conduction_band_bottom_percent": {"Cl 3p": 7, "Ag 4d": 1, "the rest": 93}, "shares_of_the_highest_filled_state_percent": {"Cl 3p": 53, "Ag 4d": 46, "the rest": 1}, "shares_of_the_lowest_empty_state_percent": {"Cl 3p": 4, "Ag 4d": 1, "the rest": 95}}, "ground_state": {"method": "r²SCAN+rVV10", "program": "our DFT code", "energy_above_hull_meV_per_atom": 0, "magnetic_order": "none"}, "notes_on_the_results": {"notes": ["The rest of the states lies in shells that aren't named, such as most elements' outer s, or in no orbital, as between the atoms. At the conduction-band bottom it is so large that the named shells are a poor description. Most metals' empty p shells aren't projected on, so their neighbours' counts and shares take in part of that weight."]}, "run_times": {"this_property": ["Our DFT code, r²SCAN+rVV10 single point with density of states (8 atoms, 180 k-points, 1,690-point k-mesh for the density of states): 16 s on 16 vCPUs (AMD EPYC)."]}}